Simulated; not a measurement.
{"subject": "Diffusion of B as an interstitial along the coincidence interface of Al3Sc(111) with Ta-terminated WC-type TaN(0001)", "series": ["Interstitials diffusing along the coincidence interface of Al3Sc(111) with Ta-terminated WC-type TaN(0001), in which the moving element changes", "Diffusion of B as an interstitial along interfaces of Al3Sc (L12), in which the liner or cap changes"], "method": "Plane-wave PAW r²SCAN, at a cutoff of 510 eV, with no spin–orbit coupling, zero-point energy, tunnelling or entropy. The periodic cell has 156 sites and one defect, 10.0 Å from its images. Its size is fixed, as are the atoms at its second interface, 14.3 Å away through the Al3Sc and 11.1 Å on the other side. The perfect crystal's cell has 108 sites, and meshes that are about as dense. A learned potential proposed the defect's forms and the hops between them, some of several atoms at once, from 4.5 Å into the Al3Sc, where heights are negative, to 1.0 Å beyond the interface. The guest wasn't tried on the sites of the TaN or inside that, where it may lie lower. An optimiser of ours then relaxed on r²SCAN's forces the forms that might be lowest, and the forms and saddles of the lowest routes, aiming at 0.03 eV/Å, on 4 k-points and with a Gaussian smearing of 0.25 eV. Those runs had no spin. Hops in which atoms pass from site to site in a ring round the cell, or that take an antisite about half its width from the rest of the defect, were left out. Each relaxed hop was traced from end to end, in steps that move no atom by more than about 1 Å, so a short one may have no points but its ends and its top. No frequencies were calculated. Each energy is a single point on 27 k-points, with a search for lower electronic states, extrapolated from a smearing of 0.15 eV. There the program solves a few k-points and interpolates to the rest, and the search's trials take a coarser mesh. The other methods are such single points on r²SCAN's deciding structures, on 27 k-points, scaled to their own volume of Al3Sc: PBEsol (480 eV, lengths × 0.9961) and RPBE (480 eV, lengths × 1.0128). Lengths, charges and moments are r²SCAN's. A route is a chain of hops that carries B on without end, at least partly along the named direction, and its migration barrier is its highest point over that defect's lowest form. Each migration barrier counts from the lowest state in its own cell, so where the interface binds the mover it can have a higher one than the crystal and still carry more.", "known_errors": "In random cases without a gap, a second search, twice as hard and on another potential, changed the easiest direction's value by 0.03 eV on average (2% of the mean value), and by over 0.1 eV in 4 of 32, and the other direction's by 0.02 eV on average (1% of the mean value), and by over 0.1 eV in 3 of 32. In tests, mostly of metals' grain boundaries, a new search in a cell of about twice the area changed the easiest direction's value by 0.15 eV on average (8% of the mean value), and by over 0.1 eV in 7 of 12, and the other direction's by 0.13 eV on average (6% of the mean value), and by over 0.1 eV in 3 of 11. One ordered boundary or interface at 0 K isn't a real one, which is more disordered and has many routes.", "lab_check": "This sort missed its lab check, of activation energies along wires' interfaces. Differences between liners or caps were off by 0.39 eV, or 128% of their measured size. Real liners and caps are often amorphous, and ours are crystals.", "clean_interface": {"method": "r²SCAN", "surface_cells_of_wire_and_partner": [1, 4], "angle_between_their_shortest_lattice_vectors_deg": 0.0, "wire_strain_percent": 0, "partner_principal_strains_percent": [-1.6, -1.6], "wire_thickness_A": 14.3, "partner_thickness_A": 11.1, "wire_atoms_in_a_full_layer": 12, "wire_atoms_added_at_the_interface": 0, "wires_outer_layers": [{"atoms": 12, "spacing_from_the_partners_first_layer_A": 2.37}], "pairs_across_the_interface": {"Al-N": {"shortest_A": 3.78}, "Al-Ta": {"shortest_A": 2.82, "within_3.49_A": {"pairs_per_nm2": 31.1, "mean_A": 2.85}}, "Sc-N": {"shortest_A": 4.02}, "Sc-Ta": {"shortest_A": 3.06, "within_4.08_A": {"pairs_per_nm2": 10.4, "mean_A": 3.06}}}, "work_of_separation_J_m2": 4.36, "work_of_parting_one_layer_within_the_wire_J_m2": 2.73, "found_by": "learned potentials' searches over translations and the number of the wire's formula units, with the lowest forms relaxed in r²SCAN. The orientation and termination were chosen, and the interface was kept sharp."}, "in_the_perfect_crystal": [{"defect": "B as an interstitial", "searched": {"PET-MAD": {"starts": 25, "forms": 2, "paths": 8}, "r²SCAN": {"forms": 2, "paths": 1}}, "forms": [{"form": "A", "B": {"neighbours_A": {"Al": [2.08, 2.08, 2.08, 2.08], "Sc": [2.21, 2.21]}, "next_atom_beyond_those_A": 3.59, "Voronoi_volume_A3": 9.5, "Bader_charge_e": -3.5}, "over_the_lowest_form_eV": {"r²SCAN": 0.0}}, {"form": "B", "B": {"neighbours_A": {"Al": [2.02, 2.25, 2.25, 2.25, 2.25]}, "next_atom_beyond_those_A": 2.95, "Voronoi_volume_A3": 11.6}, "atoms_between_sites": ["Al", "B"], "host_atoms_well_off_their_sites": 1, "over_the_lowest_form_eV": {"r²SCAN": 0.64}}], "main_hops": [{"hop": 1, "between_forms": ["A", "B"], "atoms_that_move_A": [["B", 2.32], ["Al", 0.92]], "B_at_the_top": {"neighbours_A": {"Al": [1.96, 1.96]}, "next_atom_beyond_those_A": 2.31, "Voronoi_volume_A3": 11.0, "Bader_charge_e": -2.91}, "top_over_its_two_ends_eV": {"r²SCAN": [1.74, 1.09]}, "top_over_the_lowest_form_eV": {"r²SCAN": 1.74}}], "lowest_route_in_any_direction": {"hops_in_a_repeat": 2, "repeat_A": 4.09, "highest_hop": 1, "migration_barrier_eV": {"r²SCAN": 1.74, "PBEsol": 1.64, "RPBE": 1.57}}}], "at_the_interface": [{"defect": "B as an interstitial", "searched": {"PET-MAD": {"starts": 122, "forms": 12, "paths": 111}, "r²SCAN": {"forms": 3, "paths": 1, "further_tops_looked_at": 1}}, "forms": [{"form": "A", "B": {"height_A": -0.51, "neighbours_A": {"Al": [2.1, 2.1, 2.11], "Ta": [2.36, 2.36, 2.36]}, "next_atom_beyond_those_A": 2.96, "Voronoi_volume_A3": 11.0}, "over_the_lowest_form_eV": {"r²SCAN": 0.0}}, {"form": "B", "B": {"height_A": -0.23, "neighbours_A": {"Al": [2.04, 2.05], "Sc": [2.17], "Ta": [2.21, 2.21, 2.22]}, "next_atom_beyond_those_A": 3.33, "Voronoi_volume_A3": 10.0}, "over_the_lowest_form_eV": {"r²SCAN": 0.12}}], "main_hops": [{"hop": 1, "between_forms": ["A", "B"], "atoms_that_move_A": [["B", 2.91]], "B_at_the_top": {"height_A": -0.27, "neighbours_A": {"Al": [1.95], "Ta": [2.03]}, "next_atom_beyond_those_A": 2.33, "Voronoi_volume_A3": 11.6}, "top_over_its_two_ends_eV": {"r²SCAN": [1.94, 1.83]}, "top_over_the_lowest_form_eV": {"r²SCAN": 1.94}}], "lowest_route_along_[10-1]": {"hops_in_a_repeat": 2, "repeat_A": {"[10-1]": 2.89, "[-12-1]": 5.0}, "highest_hop": 1, "migration_barrier_eV": {"r²SCAN": 1.94, "PBEsol": 1.9, "RPBE": 1.71}}, "lowest_route_along_[-12-1]": {"hops_in_a_repeat": 2, "repeat_A": {"[10-1]": 2.89, "[-12-1]": 5.0}, "highest_hop": 1, "migration_barrier_eV": {"r²SCAN": 1.94, "PBEsol": 1.9, "RPBE": 1.71}}}], "result": {"in the perfect crystal": {"migration_barrier_eV": {"r²SCAN": 1.74, "PBEsol": 1.64, "RPBE": 1.57}}, "along [10-1]": {"migration_barrier_eV": {"r²SCAN": 1.94, "PBEsol": 1.9, "RPBE": 1.71}}, "along [-12-1]": {"migration_barrier_eV": {"r²SCAN": 1.94, "PBEsol": 1.9, "RPBE": 1.71}}, "segregation_energy_eV_negative_if_bound": {"r²SCAN": -0.92, "PBEsol": -0.91, "RPBE": -0.76}, "easiest_top_over_the_lowest_state_in_the_perfect_crystal_eV": {"r²SCAN": 1.02, "PBEsol": 1.0, "RPBE": 0.95}, "easiest_direction_less_the_perfect_crystal_eV": {"r²SCAN": 0.21, "PBEsol": 0.27, "RPBE": 0.14}, "agreement": "The methods agree on the sign. In r²SCAN, PBEsol and RPBE the migration barrier is higher along the interface. They span 0.13 eV, or 48% of the largest.", "with_the_segregation_energy_counted": {"about": "That difference plus the segregation energy is the change in the activation energy of the flux that this defect carries, while it's dilute and in equilibrium with the perfect crystal. A strongly bound one soon fills its sites, and then gains less. Another defect may carry more.", "easiest_direction_less_the_perfect_crystal_eV": {"r²SCAN": -0.72, "PBEsol": -0.64, "RPBE": -0.62}, "agreement": "The methods agree on the sign. In r²SCAN, PBEsol and RPBE that flux has a lower activation energy along the interface. They span 0.10 eV, or 14% of the largest."}, "log10_rates": {"about": "The common logarithm of (kT/h) exp(−E/kT), per second, with that migration barrier as E. The prefactor is assumed, and entropies and correlation are left out, so it may be off by a few powers of ten. It's for a defect that is already there.", "at_100_C": {"easiest direction": {"r²SCAN": -13.3, "PBEsol": -12.8, "RPBE": -10.2, "spread": 3.1}, "perfect crystal": {"r²SCAN": -10.6, "PBEsol": -9.3, "RPBE": -8.3, "spread": 2.3}}, "at_400_C": {"easiest direction": {"r²SCAN": -1.4, "PBEsol": -1.1, "RPBE": 0.3, "spread": 1.7}, "perfect crystal": {"r²SCAN": 0.1, "PBEsol": 0.9, "RPBE": 1.4, "spread": 1.3}}}}, "structures": {"of": "B as an interstitial, at the interface, relaxed in r²SCAN", "cell_A": [[8.6688, 5.0049, 0.0], [-8.6688, 5.0049, 0.0], [-2.8896, 1.6683, 25.4146]], "interface_at_z_A": 12.71, "symbols": "Sc Al Al Al N N N N Ta Ta Ta Ta Sc Al Al Al N N N N Ta Ta Ta Ta Sc Al Al Al N N N N Ta Ta Ta Ta Sc Al Al Al Sc Al Al Al Sc Al Al Al Sc Al Al Al Sc Al Al Al Ta Ta Ta Ta N N N N Ta Ta Ta Ta N N N N Ta Ta Ta Ta Sc Al Al Al Sc Al Al Al Sc Al Al Al Sc Al Al Al Sc Al Al Al Ta Ta Ta Ta N N N N Ta Ta Ta Ta N N N N Ta Ta Ta Ta Sc Al Al Al Sc Al Al Al Sc Al Al Al Sc Al Al Al Sc Al Al Al Ta Ta Ta Ta N N N N Ta Ta Ta Ta N N N N Ta Ta Ta Ta B", "lowest_form_A": [[1.45, 2.5, 25.11], [-2.83, 4.97, 24.92], [-1.44, 2.57, 24.92], [-0.06, 4.97, 24.92], [1.45, 2.5, 21.14], [-2.9, 5.01, 21.14], [-1.44, 2.5, 21.14], [0.01, 5.01, 21.14], [-0.0, 3.34, 22.6], [-4.33, 5.84, 22.64], [-2.89, 3.34, 22.6], [-1.44, 5.84, 22.6], [-1.44, 7.51, 25.11], [-5.72, 9.98, 24.92], [-4.33, 7.58, 24.92], [-2.94, 9.98, 24.92], [-1.44, 7.51, 21.14], [-5.78, 10.02, 21.14], [-4.33, 7.5, 21.14], [-2.88, 10.02, 21.14], [-2.89, 8.35, 22.6], [-7.22, 10.85, 22.64], [-5.78, 8.35, 22.6], [-4.33, 10.84, 22.6], [4.34, 7.51, 25.11], [0.06, 9.98, 24.92], [1.45, 7.58, 24.92], [2.84, 9.98, 24.92], [4.34, 7.51, 21.14], [-0.0, 10.02, 21.14], [1.45, 7.5, 21.14], [2.9, 10.02, 21.14], [2.89, 8.35, 22.6], [-1.44, 10.85, 22.64], [0.0, 8.35, 22.6], [1.45, 10.84, 22.6], [-1.44, 4.17, 1.95], [2.87, 1.68, 1.98], [1.45, 4.15, 1.98], [0.02, 1.68, 1.98], [1.45, 2.51, 4.34], [-2.88, 5.0, 4.35], [-1.44, 2.51, 4.35], [-0.0, 5.0, 4.35], [4.34, 0.83, 6.71], [-0.0, 3.34, 6.7], [1.45, 0.83, 6.7], [2.9, 3.35, 6.73], [-1.44, 4.17, 9.09], [2.9, 1.66, 9.05], [1.44, 4.18, 9.05], [-0.02, 1.66, 9.07], [1.45, 2.51, 11.33], [-2.84, 4.95, 11.58], [-1.42, 2.58, 11.58], [-0.07, 5.0, 11.58], [0.02, 3.35, 13.91], [-4.33, 5.8, 13.85], [-2.89, 3.32, 13.91], [-1.46, 5.85, 13.91], [1.45, 2.51, 15.37], [-2.89, 5.0, 15.36], [-1.44, 2.5, 15.36], [0.0, 5.01, 15.36], [0.0, 3.34, 16.8], [-4.33, 5.84, 16.8], [-2.89, 3.34, 16.8], [-1.44, 5.84, 16.8], [1.45, 2.51, 18.25], [-2.89, 5.01, 18.25], [-1.44, 2.5, 18.25], [0.0, 5.01, 18.25], [0.0, 3.34, 19.7], [-4.33, 5.84, 19.71], [-2.89, 3.34, 19.7], [-1.44, 5.84, 19.7], [-4.33, 9.18, 1.96], [-0.02, 6.69, 1.98], [-1.44, 9.15, 1.98], [-2.87, 6.69, 1.98], [-1.45, 7.51, 4.34], [-5.77, 10.01, 4.36], [-4.33, 7.52, 4.36], [-2.89, 10.01, 4.36], [1.44, 5.84, 6.71], [-2.9, 8.35, 6.73], [-1.44, 5.84, 6.7], [0.01, 8.35, 6.7], [-4.33, 9.18, 9.24], [0.03, 6.66, 9.07], [-1.43, 9.19, 9.05], [-2.89, 6.66, 9.05], [-1.45, 7.51, 11.33], [-6.04, 10.16, 11.45], [-4.33, 7.21, 11.45], [-2.63, 10.16, 11.45], [-2.91, 8.36, 13.89], [-7.26, 10.87, 13.85], [-5.76, 8.36, 13.89], [-4.33, 10.82, 13.89], [-1.45, 7.51, 15.37], [-5.78, 10.02, 15.35], [-4.33, 7.51, 15.35], [-2.88, 10.02, 15.35], [-2.89, 8.34, 16.79], [-7.22, 10.85, 16.8], [-5.78, 8.35, 16.79], [-4.33, 10.85, 16.79], [-1.44, 7.51, 18.25], [-5.78, 10.01, 18.25], [-4.33, 7.51, 18.25], [-2.89, 10.01, 18.25], [-2.89, 8.35, 19.7], [-7.22, 10.85, 19.71], [-5.78, 8.35, 19.7], [-4.33, 10.85, 19.7], [1.45, 9.18, 1.95], [5.76, 6.69, 1.98], [4.34, 9.15, 1.98], [2.91, 6.69, 1.98], [4.34, 7.51, 4.34], [0.01, 10.01, 4.35], [1.45, 7.52, 4.35], [2.89, 10.01, 4.35], [7.23, 5.84, 6.71], [2.89, 8.35, 6.7], [4.34, 5.83, 6.73], [5.78, 8.35, 6.7], [1.45, 9.18, 9.09], [5.8, 6.68, 9.05], [4.34, 9.2, 9.07], [2.88, 6.68, 9.05], [4.34, 7.5, 11.33], [0.08, 10.0, 11.58], [1.42, 7.58, 11.58], [2.84, 9.95, 11.58], [2.89, 8.33, 13.91], [-1.4, 10.87, 13.85], [-0.01, 8.36, 13.91], [1.46, 10.86, 13.91], [4.34, 7.51, 15.37], [0.0, 10.02, 15.36], [1.44, 7.51, 15.36], [2.9, 10.01, 15.36], [2.89, 8.34, 16.8], [-1.44, 10.85, 16.8], [0.0, 8.35, 16.8], [1.45, 10.85, 16.8], [4.34, 7.51, 18.25], [0.0, 10.02, 18.25], [1.45, 7.51, 18.25], [2.89, 10.01, 18.25], [2.89, 8.34, 19.7], [-1.44, 10.85, 19.71], [0.0, 8.35, 19.7], [1.45, 10.85, 19.7], [-4.33, -0.83, 12.19]], "top_of_the_easiest_route_A": [[1.45, 2.5, 25.11], [-2.83, 4.97, 24.92], [-1.44, 2.57, 24.92], [-0.06, 4.97, 24.92], [1.45, 2.5, 21.14], [-2.9, 5.01, 21.14], [-1.44, 2.5, 21.14], [0.01, 5.01, 21.14], [-0.0, 3.34, 22.6], [-4.33, 5.84, 22.64], [-2.89, 3.34, 22.6], [-1.44, 5.84, 22.6], [-1.44, 7.51, 25.11], [-5.72, 9.98, 24.92], [-4.33, 7.58, 24.92], [-2.94, 9.98, 24.92], [-1.44, 7.51, 21.14], [-5.78, 10.02, 21.14], [-4.33, 7.5, 21.14], [-2.88, 10.02, 21.14], [-2.89, 8.35, 22.6], [-7.22, 10.85, 22.64], [-5.78, 8.35, 22.6], [-4.33, 10.84, 22.6], [4.34, 7.51, 25.11], [0.06, 9.98, 24.92], [1.45, 7.58, 24.92], [2.84, 9.98, 24.92], [4.34, 7.51, 21.14], [-0.0, 10.02, 21.14], [1.45, 7.5, 21.14], [2.9, 10.02, 21.14], [2.89, 8.35, 22.6], [-1.44, 10.85, 22.64], [0.0, 8.35, 22.6], [1.45, 10.84, 22.6], [-1.41, 4.16, 1.93], [2.9, 1.67, 1.97], [1.48, 4.13, 1.96], [0.05, 1.67, 1.96], [1.5, 2.47, 4.3], [-2.83, 4.97, 4.3], [-1.39, 2.49, 4.33], [0.06, 4.97, 4.31], [4.42, 0.79, 6.63], [0.09, 3.29, 6.67], [1.51, 0.77, 6.64], [2.97, 3.31, 6.65], [-1.32, 4.11, 9.04], [2.91, 1.63, 8.88], [1.55, 4.16, 9.05], [0.05, 1.61, 9.02], [1.53, 2.44, 11.27], [-2.68, 4.83, 11.58], [-1.37, 2.46, 11.55], [0.08, 4.93, 11.56], [-0.03, 3.34, 13.92], [-4.32, 5.83, 13.84], [-2.89, 3.31, 13.91], [-1.45, 5.84, 13.9], [1.4, 2.5, 15.43], [-2.9, 5.01, 15.35], [-1.46, 2.5, 15.36], [-0.01, 5.02, 15.37], [-0.02, 3.34, 16.81], [-4.34, 5.85, 16.8], [-2.9, 3.34, 16.8], [-1.46, 5.85, 16.8], [1.43, 2.51, 18.27], [-2.9, 5.01, 18.25], [-1.45, 2.5, 18.25], [-0.01, 5.02, 18.26], [-0.0, 3.34, 19.71], [-4.34, 5.84, 19.71], [-2.89, 3.34, 19.7], [-1.45, 5.84, 19.7], [-4.3, 9.16, 1.93], [0.01, 6.67, 1.97], [-1.41, 9.13, 1.96], [-2.84, 6.67, 1.96], [-1.39, 7.48, 4.3], [-5.72, 9.99, 4.32], [-4.28, 7.49, 4.31], [-2.84, 9.99, 4.32], [1.52, 5.8, 6.68], [-2.82, 8.32, 6.64], [-1.34, 5.76, 6.61], [0.07, 8.3, 6.68], [-4.24, 9.14, 9.03], [0.13, 6.62, 9.04], [-1.35, 9.18, 9.03], [-2.66, 6.64, 8.82], [-1.33, 7.44, 11.29], [-5.63, 9.83, 11.65], [-4.03, 6.98, 10.91], [-2.84, 9.95, 11.54], [-2.96, 8.31, 13.87], [-7.25, 10.88, 13.84], [-5.89, 8.43, 14.08], [-4.35, 10.84, 13.93], [-1.47, 7.52, 15.35], [-5.79, 10.08, 15.43], [-4.36, 7.51, 15.38], [-2.9, 10.01, 15.35], [-2.9, 8.35, 16.8], [-7.24, 10.86, 16.81], [-5.79, 8.36, 16.85], [-4.34, 10.86, 16.82], [-1.45, 7.52, 18.25], [-5.79, 10.03, 18.27], [-4.34, 7.51, 18.26], [-2.89, 10.02, 18.25], [-2.89, 8.35, 19.7], [-7.23, 10.85, 19.71], [-5.78, 8.35, 19.71], [-4.34, 10.85, 19.71], [1.47, 9.16, 1.94], [5.79, 6.67, 1.97], [4.37, 9.13, 1.96], [2.94, 6.67, 1.97], [4.38, 7.48, 4.3], [0.05, 9.98, 4.32], [1.5, 7.49, 4.33], [2.93, 9.98, 4.31], [7.29, 5.81, 6.67], [2.96, 8.31, 6.68], [4.41, 5.8, 6.66], [5.85, 8.3, 6.68], [1.52, 9.14, 9.07], [5.86, 6.64, 9.04], [4.44, 9.23, 9.07], [2.98, 6.64, 9.02], [4.39, 7.45, 11.33], [0.08, 9.96, 11.56], [1.5, 7.49, 11.55], [2.87, 9.9, 11.58], [2.9, 8.35, 13.92], [-1.46, 10.82, 13.83], [-0.01, 8.36, 13.9], [1.45, 10.87, 13.91], [4.33, 7.52, 15.38], [-0.01, 10.02, 15.35], [1.43, 7.52, 15.36], [2.89, 10.03, 15.36], [2.88, 8.35, 16.8], [-1.45, 10.85, 16.79], [-0.01, 8.35, 16.79], [1.43, 10.85, 16.81], [4.33, 7.52, 18.26], [-0.01, 10.02, 18.25], [1.44, 7.52, 18.25], [2.89, 10.02, 18.26], [2.89, 8.35, 19.7], [-1.45, 10.85, 19.71], [-0.0, 8.35, 19.7], [1.44, 10.85, 19.71], [-5.11, -2.48, 12.44]]}, "run_times": ["search for forms and paths on the learned potential PET-MAD (157 atoms): 1,483 s on 16 vCPUs (AMD EPYC).", "force constants on the learned potential PET-MAD, from which DFT's optimiser starts, 3 runs (157 atoms): 55 to 147 s each on 8 vCPUs (AMD EPYC, Intel Xeon).", "r²SCAN relaxations of forms, paths and saddles in the DFT code, 3 runs (157 atoms): 25 to 40 s each on one H100.", "search for forms and paths on the learned potential PET-MAD, 6 runs (109 to 157 atoms): 2 to 738 s each on 8 vCPUs (AMD EPYC, Intel Xeon).", "r²SCAN single point, with a search for lower electronic states, in the DFT code, 4 runs (156 to 157 atoms): 46 to 49 s each on one H100.", "PBEsol stresses of the perfect crystal, for its lattice, in the DFT code (4 atoms): 5 s on 16 vCPUs (AMD EPYC).", "PBEsol single point, with a search for lower electronic states, in the DFT code, 2 runs (157 atoms): 24 to 29 s each on one H100.", "RPBE stresses of the perfect crystal, for its lattice, in the DFT code (4 atoms): 5 s on 16 vCPUs (AMD EPYC).", "RPBE single point, with a search for lower electronic states, in the DFT code, 3 runs (156 to 157 atoms): 25 to 33 s each on one H100.", "PBEsol single point, with a search for lower electronic states, in the DFT code (156 atoms): 24 s on one H200.", "r²SCAN relaxations of forms, paths and saddles in the DFT code, 3 runs (109 atoms): 182 to 408 s each on 8 vCPUs (AMD EPYC 9755).", "r²SCAN single point, with a search for lower electronic states, in the DFT code, 4 runs (108 to 109 atoms): 378 to 564 s each on 8 vCPUs (AMD EPYC, AMD EPYC 9755).", "PBEsol single point, with a search for lower electronic states, in the DFT code, 3 runs (108 to 109 atoms): 115 to 190 s each on 8 vCPUs (AMD EPYC, AMD EPYC 9755).", "RPBE single point, with a search for lower electronic states, in the DFT code, 3 runs (108 to 109 atoms): 118 to 264 s each on 8 vCPUs (AMD EPYC, AMD EPYC 9755, Intel Xeon Platinum 8488C)."]}